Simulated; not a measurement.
{"title": "Electromigration barriers: the Ta vacancy in TaSi2", "crystal": {"formula": "TaSi2", "structure": "C40", "space group": "P6_222 (180)", "r²SCAN conventional cell's edges in Å, and its angles": [4.777, 4.777, 6.557, 90.0, 90.0, 120.0]}, "method": "Plane-wave PAW DFT in our DFT code, in a periodic cell of 162 sites, at the perfect crystal's lattice at 0 K, with no spin–orbit coupling or zero-point energy. The learned potential PET-MAD proposed the starting structures, and gives none of the values. Structures and vibrations are r²SCAN's, without spin, with 0.25 eV of Gaussian smearing and k-points about 0.25 Å⁻¹ apart. Energies are single points on an interpolated mesh that is three times as fine, extrapolated from 0.15 eV of smearing to none, each with a search for lower electronic and magnetic states at 0.25 Å⁻¹. PBEsol and RPBE take those structures, scaled to their own volumes of the crystal. The smooth cutoff's middle is 360 eV in r²SCAN and 360 eV in the others. Each energy is corrected to zero pressure, by r²SCAN's stress and bulk modulus. The vibrations of the saddle of hop 4 and the saddle of hop 5 were run separately, in 68 minutes on an H100, and aren't among its listed runs.", "lab_check": "This method missed its lab check. The main method differed from the measured values of 12 energies of vacancies' formation and migration by 12% on average; 5 elements' activation energies of self-diffusion by 3% on average; 5 elements' diffusion coefficients at high temperatures by a factor of 6.9 on average (all too low); 7 tracers' activation energies in compounds by 27% on average (5 too high); and 4 tracers' diffusion coefficients in compounds by a factor of 110 on average (all too low). Those are in Al, Co, Cu, Mo, MoSi2, Ni2Si, Ni3Al, NiAl, TiAl and W, and we found no firm value for Ru, Rh or Ir. Only the compounds' tracers were outside our limits. Compounds were taken as exactly stoichiometric, though a slight excess of one element can move their energies by more than these misses.", "our_tests": "In r²SCAN, in five or six crystals of high symmetry, cells of over twice the size moved 24 single defects' formation energies by 2% on average (0.13 eV at most), and 10 vacancies' barriers by 2% (0.08 eV). One of those cells' 9 searches for an interstitial missed its lowest form, by 0.2 eV. Denser k-points moved such energies by under 1% on average, and prefactors by up to threefold. A second search, on another potential, repeated 20 of 20 defects' barriers, and VASP's single points differed on 13 by under 1% on average (0.04 eV at most). A search can still miss a lower form or route. ", "about": "As this defect travels it carries 1 Ta atom the other way. A migration barrier is the highest saddle of the lowest route found on which the defect advances without end, over the lowest form that has the same atoms, which needn't lie on that route. How much it carries depends on its number too, so the activation energy adds its formation energy, with atoms taken from or given to the bulk. That is an effective energy at 300 °C, with the chemical potentials that the bulk's single defects set at the exact composition. Rates are from classical harmonic transition-state theory, with the forms in equilibrium with each other, and are poor for barriers under about 0.15 eV. All methods use r²SCAN's vibrations of all the free atoms, in which any mode under 1.0 THz counts as that, but for a saddle's unstable one. Diffusion is that of a walk on the listed hops. A hop with no prefactor of its own takes that of r²SCAN's limiting one, and a form with no vibrations of its own takes the entropy of r²SCAN's lowest. The walk's count of parallel paths can be threefold off. The temperatures stand for a working chip, an accelerated test and the hottest step in making its wiring, at zero pressure. The current's force isn't calculated here. Lengths are in Å, volumes in Å³, charges in e and moments in μB. Directions have three indices. Bader charges are rough, and are left out where the program found their basins unstable.", "search": {"about": "The potential tried hops of near atoms of either element into an empty site, and of two in a chain where one alone fell back. The defect had to stay within about 5 Å across, with at most three further misplaced atoms or empty sites. It sought no saddle over 7 eV. r²SCAN screened the likely hops by single points, and refined the lowest routes by climbing-image elastic bands.", "on the potential": {"forms": 60, "elastic bands": 264}, "in r²SCAN": {"single points": 42, "relaxations": 8, "elastic bands": 9}}, "effective formation energy of its lowest form, eV": {"r²SCAN": 2.0, "PBEsol": 2.1, "RPBE": 1.77, "spread": "0.32 eV, or 16% of their mean size"}, "supercell": [[0.0, 0.0, -13.1139], [-7.1649, -12.41, 0.0], [-14.3298, 0.0, 0.0]], "perfect crystal, in r²SCAN": {"Si": {"mean Bader charge": -0.47, "mean Bader volume": 14.7}, "Ta": {"mean Bader charge": 0.94, "mean Bader volume": 13.8}}, "forms, with energies over each method's lowest": [{"form": 1, "energy, eV": {"r²SCAN": 0.0, "PBEsol": 0.0, "RPBE": 0.0}, "in r²SCAN": {"parts": [{"part": "Ta vacancy", "neighbours": {"Si": "4 at 2.45, 4 at 2.63, 2 at 2.79", "Ta": "4 at 3.27"}, "neighbours in the perfect cell": {"Si": "4 at 2.60, 4 at 2.72, 2 at 2.83", "Ta": "4 at 3.24"}, "neighbours' mean Bader charges": {"Si": -0.35, "Ta": 0.91}}], "structure": {"elements, in order": "Si108Ta53", "positions": [[-11.9514, -5.4456, -3.2858], [-15.598, -4.8, -1.1026], [-13.107, -4.8099, -5.4639], [-14.4237, -6.8417, -3.3686], [-10.699, -7.6159, -1.0984], [-13.2806, -7.5776, -5.4807], [-11.9419, -5.4445, -9.8417], [-15.5251, -4.9338, -7.5592], [-13.0825, -4.7953, -12.021], [-14.3444, -6.9715, -9.8255], [-10.6967, -7.6146, -7.6483], [-13.2022, -7.609, -12.0165], [-7.1619, -5.4537, -3.2786], [-10.8067, -4.7915, -1.0982], [-8.2963, -4.7932, -5.4644], [-9.5561, -6.9563, -3.2786], [-5.9114, -7.6182, -1.0985], [-8.4219, -7.617, -5.4644], [-7.1652, -5.4478, -9.8366], [-10.8033, -4.7884, -7.645], [-8.2983, -4.7918, -12.0228], [-9.5532, -6.9622, -9.8367], [-5.915, -7.6217, -7.6451], [-8.42, -7.618, -12.0228], [-9.5498, -1.3106, -3.2795], [-13.1942, -0.6554, -1.0918], [-10.6873, -0.6517, -5.4641], [-11.9368, -2.825, -3.2831], [-8.2957, -3.4809, -1.0943], [-10.8236, -3.4912, -5.464], [-9.5509, -1.3072, -9.8341], [-13.1908, -0.6613, -7.6497], [-10.6873, -0.6537, -12.0196], [-11.9415, -2.8264, -9.8299], [-8.2983, -3.4786, -7.6489], [-10.8105, -3.4835, -12.0211], [-16.6244, -5.5685, -3.3688], [-6.0192, -4.7939, -1.0983], [-3.438, -4.8326, -5.4806], [-4.7664, -6.9645, -3.286], [-15.4501, -7.61, -1.1027], [-17.9409, -7.6004, -5.4641], [-16.7039, -5.4385, -9.8254], [-6.0215, -4.7955, -7.6482], [-3.5161, -4.8008, -12.0165], [-4.7765, -6.9655, -9.8417], [-15.523, -7.4764, -7.5595], [-17.9656, -7.6145, -12.021], [-4.7722, -1.3173, -3.2755], [-8.4178, -0.6526, -1.0934], [-5.9057, -0.652, -5.4642], [-7.1502, -2.8352, -3.2843], [-3.5154, -3.4958, -1.0979], [-6.0055, -3.4913, -5.4719], [-4.7768, -1.311, -9.836], [-8.4188, -0.6382, -7.644], [-5.9125, -0.6557, -12.0211], [-7.1626, -2.827, -9.835], [-3.5251, -3.4903, -7.6548], [-6.0292, -3.4823, -12.0247], [-14.3382, -9.5811, -3.2735], [-17.9737, -8.9269, -1.0866], [-15.4571, -8.8345, -5.4477], [-16.7168, -11.0904, -3.2801], [-13.0769, -11.7545, -1.0922], [-15.5793, -11.729, -5.4565], [-14.3387, -9.5698, -9.8303], [-17.9682, -8.9193, -7.6425], [-15.469, -8.9178, -12.0256], [-16.7145, -11.0891, -9.83], [-13.0801, -11.7478, -7.6528], [-15.5838, -11.7535, -12.0176], [-14.331, -1.3197, -3.28], [-3.6412, -0.6553, -1.0922], [-1.1387, -0.6812, -5.4564], [-2.3796, -2.829, -3.2735], [-13.0743, -3.4829, -1.0865], [-15.5904, -3.576, -5.4477], [-14.3337, -1.3209, -9.83], [-3.6381, -0.6625, -7.6526], [-1.1345, -0.6563, -12.0176], [-2.3796, -2.8403, -9.8302], [-13.08, -3.4912, -7.6423], [-15.5791, -3.4921, -12.0255], [-9.5679, -9.5749, -3.2845], [-13.2027, -8.9139, -1.098], [-10.7126, -8.9189, -5.4721], [-11.9457, -11.0928, -3.2756], [-8.3003, -11.7572, -1.0934], [-10.8124, -11.7582, -5.4641], [-9.5557, -9.583, -9.835], [-13.193, -8.92, -7.6548], [-10.689, -8.9274, -12.0247], [-11.9415, -11.0991, -9.8361], [-8.2994, -11.7721, -7.644], [-10.8058, -11.7541, -12.021], [-19.111, -9.585, -3.2833], [-8.4225, -8.9289, -1.0944], [-5.8946, -8.9189, -5.4642], [-7.1682, -11.0994, -3.2795], [-17.8536, -11.7544, -1.0918], [-20.3606, -11.7585, -5.464], [-19.1069, -9.5836, -9.8301], [-8.4199, -8.9317, -7.6489], [-5.9078, -8.9263, -12.0212], [-7.1676, -11.1029, -9.834], [-17.8573, -11.749, -7.6498], [-20.3608, -11.756, -12.0195], [-13.1364, -6.2077, -1.0972], [-11.9596, -8.2522, -3.2921], [-15.5241, -6.2049, -12.021], [-13.1214, -6.1982, -7.6788], [-11.9421, -8.2733, -9.8414], [-10.7412, -6.2003, -5.4597], [-8.3591, -6.2049, -1.0933], [-7.1715, -8.275, -3.2812], [-10.7475, -6.2043, -12.0224], [-8.3591, -6.2051, -7.6483], [-7.1686, -8.2741, -9.8364], [-13.1285, -2.0654, -5.4686], [-10.7449, -2.0655, -1.0919], [-9.5465, -4.135, -3.2811], [-13.1352, -2.0685, -12.0197], [-10.7426, -2.0635, -7.6473], [-9.5498, -4.1359, -9.8364], [-5.9768, -6.2097, -5.4597], [-3.5817, -6.2022, -1.0973], [-16.7313, -8.2823, -3.2496], [-5.9708, -6.2055, -12.0224], [-3.5969, -6.212, -7.6787], [-16.7156, -8.274, -9.8308], [-8.3548, -2.066, -5.4641], [-5.9656, -2.0729, -1.0939], [-4.7585, -4.1576, -3.2918], [-8.3593, -2.0683, -12.0212], [-5.9703, -2.0647, -7.6498], [-4.7763, -4.1367, -9.8415], [-17.9194, -10.3447, -5.4687], [-15.5238, -10.3411, -1.0868], [-7.1613, -0.0015, -3.2785], [-17.9129, -10.3413, -12.0198], [-15.5331, -10.3156, -7.6363], [-7.1665, 0.0068, -9.8344], [-3.5716, -2.0871, -5.464], [-1.1943, -2.0687, -1.0867], [-14.3166, -4.1279, -3.2493], [-3.5816, -2.0698, -12.021], [-1.1851, -2.0946, -7.6362], [-14.3327, -4.1359, -9.8309], [-13.1463, -10.3233, -5.4642], [-10.7525, -10.3369, -1.094], [-2.3917, 0.0014, -3.2785], [-13.1366, -10.34, -12.0211], [-10.7479, -10.3456, -7.6498], [-2.3869, -0.0068, -9.8343], [-8.3633, -10.3442, -5.4642], [-5.9732, -10.3443, -1.092], [-11.9414, 0.0, -3.2801], [-8.3589, -10.3414, -12.0212], [-5.9756, -10.3467, -7.6473], [-11.9417, 0.0, -9.835]]}}}, {"form": 2, "energy, eV": {"r²SCAN": 2.87, "PBEsol": 2.77, "RPBE": 2.62}, "in r²SCAN": {"parts": ["Si vacancy", "Si on Ta's site"], "the parts' distances from each other, from an antisite's lattice site": [2.72], "other atoms far off any site, with that distance": [["Si", 0.63]]}}, {"form": 3, "energy, eV": {"r²SCAN": 4.54, "PBEsol": 4.31, "RPBE": 4.11}, "in r²SCAN": {"parts": ["Ta vacancy", "Si on Ta's site", "Ta on Si's site"], "the parts' distances from each other, from an antisite's lattice site": [3.24, 2.6, 2.72], "other atoms far off any site, with that distance": [["Ta", 0.87]]}}, {"form": 4, "energy, eV": {"r²SCAN": 4.57, "PBEsol": 4.37, "RPBE": 4.15}, "in r²SCAN": {"parts": ["Ta vacancy", "Si on Ta's site", "Ta on Si's site"], "the parts' distances from each other, from an antisite's lattice site": [3.24, 2.72, 2.6], "other atoms far off any site, with that distance": [["Si", 0.62], ["Ta", 0.6]]}}, {"form": 5, "energy, eV": {"r²SCAN": 4.64, "PBEsol": 4.44, "RPBE": 4.22}, "in r²SCAN": {"parts": ["Ta vacancy", "Si on Ta's site", "Ta on Si's site"], "the parts' distances from each other, from an antisite's lattice site": [3.24, 2.72, 2.6], "other atoms far off any site, with that distance": [["Ta", 1.01], ["Si", 0.77]]}}], "hops, with energies likewise": [{"hop": 1, "from form": 1, "to form": 2, "moves": ["Si goes 2.89 Å, from Si's site to Ta's site"], "saddle, eV": {"r²SCAN": 2.98, "PBEsol": 2.8, "RPBE": 2.68}}, {"hop": 2, "from form": 4, "to form": 5, "moves": ["Si goes 1.3 Å"], "saddle, eV": {"r²SCAN": 4.8, "PBEsol": 4.55, "RPBE": 4.34}}, {"hop": 3, "from form": 1, "to form": 5, "moves": ["Si goes 2.49 Å, from Si's site to Ta's site", "Ta goes 1.89 Å, from Ta's site to off the sites"], "saddle, eV": {"r²SCAN": 4.99, "PBEsol": 4.77, "RPBE": 4.56}}, {"hop": 4, "from form": 3, "to form": 2, "moves": ["Ta goes 2.08 Å along about ⟨11-1⟩, from off the sites to Ta's site"], "saddle, eV": {"r²SCAN": 5.47, "PBEsol": 5.18, "RPBE": 4.98}, "r²SCAN Vineyard prefactor from form 1, THz": 620.0, "note": "To within 0.15 Å, its saddle is also that of hop 5, and they share its rate in the diffusion."}, {"hop": 5, "from form": 1, "to form": 3, "moves": ["Si goes 3.03 Å along about ⟨2-10⟩, from Si's site to Ta's site", "Ta goes 2.03 Å along about ⟨11-1⟩, from Ta's site to off the sites"], "saddle, eV": {"r²SCAN": 5.47, "PBEsol": 5.18, "RPBE": 4.98}, "r²SCAN Vineyard prefactor from form 1, THz": 620.0, "note": "To within 0.15 Å, its saddle is also that of hop 4, and they share its rate in the diffusion."}, {"hop": 6, "from form": 3, "to form": 4, "moves": ["Si goes 2.64 Å, from Ta's site to Si's site", "Si goes 2.1 Å along about ⟨2-10⟩, from Si's site to Ta's site"], "saddle, eV": {"r²SCAN": 5.51, "PBEsol": 5.21, "RPBE": 4.95}, "r²SCAN Vineyard prefactor from form 1, THz": 680.0}], "directions": {"in the basal plane": {"the hops in one period of r²SCAN's route, each in some orientation and sense": [6, 2, 3, 5, 6, 2, 3, 5], "limiting hop": {"r²SCAN": 6, "PBEsol": 6, "RPBE": 4}, "migration barrier, eV": {"r²SCAN": 5.51, "PBEsol": 5.21, "RPBE": 4.98, "spread": "0.53 eV, or 10% of their mean size"}, "activation energy, with its formation, eV": {"r²SCAN": 7.51, "PBEsol": 7.31, "RPBE": 6.75, "spread": "0.76 eV, or 11% of their mean size"}, "r²SCAN migration volume": 8.1, "rates": {"r²SCAN unstable mode, i THz": 3.0, "r²SCAN Vineyard prefactor from form 1, in the fixed cell, THz": 680.0, "prefactor with thermal expansion, as used, THz": 12000.0, "prefactor in a method with another limiting hop or lowest form, from r²SCAN's vibrations of those, with thermal expansion, as used, THz": {"RPBE": 1900.0}, "log10 of the passages over one such saddle each way, per second, over the number of defects in the lowest form": {"100 °C": {"r²SCAN": -58.4, "PBEsol": -54.4, "RPBE": -52.0, "spread": 6.4}, "300 °C": {"r²SCAN": -32.4, "PBEsol": -29.8, "RPBE": -28.5, "spread": 3.9}, "400 °C": {"r²SCAN": -25.2, "PBEsol": -23.0, "RPBE": -22.0, "spread": 3.2}}}, "log10 of the defect's own diffusion coefficient at 300 °C, in cm²/s": {"r²SCAN": -47.9, "PBEsol": -45.3, "RPBE": -43.5}, "limiting saddle, in r²SCAN": {"moving atoms": [{"element": "Si", "off the straight line": 0.17, "neighbours": {"Si": "1 at 2.41, 2 at 2.45, 1 at 2.52, 1 at 2.81, 1 at 2.91", "Ta": "1 at 2.58, 1 at 2.69"}, "Bader charge": -0.22, "Bader volume": 15.1}, {"element": "Si", "off the straight line": 0.04, "neighbours": {"Si": "1 at 2.39, 1 at 2.52, 1 at 2.55, 1 at 2.59, 1 at 2.68, 1 at 2.90", "Ta": "1 at 2.49, 1 at 2.53"}, "Bader charge": -0.22, "Bader volume": 15.4}], "structure": {"elements, in order": "Si108Ta53", "positions": [[-11.9525, -5.4757, -3.275], [-15.5889, -4.802, -1.0965], [-12.9347, -4.7364, -5.4684], [-14.4148, -6.895, -3.4136], [-10.7139, -7.6152, -1.1054], [-15.8555, -5.7981, -6.0054], [-11.9825, -5.5626, -9.7699], [-14.0805, -5.4872, -7.7663], [-13.0556, -4.7979, -12.0236], [-14.269, -6.9108, -9.8702], [-10.8076, -7.5662, -7.6403], [-13.2024, -7.6164, -12.0534], [-7.1674, -5.4512, -3.2737], [-10.8136, -4.7961, -1.1112], [-8.3022, -4.7883, -5.4646], [-9.5644, -6.9587, -3.2741], [-5.9276, -7.6202, -1.0891], [-8.4412, -7.6223, -5.4722], [-7.1638, -5.452, -9.8325], [-10.829, -4.7883, -7.6389], [-8.3029, -4.7936, -12.0187], [-9.5632, -6.9736, -9.8328], [-5.9202, -7.6162, -7.6463], [-8.4193, -7.617, -12.0205], [-9.5496, -1.3064, -3.2751], [-13.1997, -0.6498, -1.095], [-10.6813, -0.6472, -5.4619], [-11.9296, -2.8136, -3.27], [-8.2962, -3.481, -1.0854], [-10.7766, -3.4505, -5.4582], [-9.5458, -1.3053, -9.8399], [-13.1943, -0.6342, -7.6465], [-10.6882, -0.6549, -12.0198], [-11.9213, -2.8323, -9.8633], [-8.3103, -3.4783, -7.6439], [-10.8044, -3.4983, -12.0286], [-16.6289, -5.5682, -3.3151], [-6.0276, -4.794, -1.0908], [-3.6303, -4.7422, -5.5154], [-4.7918, -6.9668, -3.2597], [-15.4567, -7.608, -1.1066], [-18.0171, -7.6541, -5.437], [-16.6794, -5.4178, -9.7663], [-6.0314, -4.7925, -7.6494], [-3.511, -4.8106, -11.9855], [-4.7661, -6.9618, -9.8492], [-15.5921, -7.5842, -7.6676], [-17.9633, -7.6128, -12.0199], [-4.7774, -1.309, -3.2773], [-8.4192, -0.6527, -1.089], [-5.9088, -0.6391, -5.4699], [-7.1549, -2.8269, -3.2723], [-3.5195, -3.5006, -1.0849], [-6.0398, -3.4752, -5.456], [-4.775, -1.3143, -9.8358], [-8.4096, -0.6434, -7.6436], [-5.9099, -0.6555, -12.0207], [-7.1671, -2.8323, -9.8335], [-3.4895, -3.4957, -7.6708], [-6.0316, -3.4811, -12.0201], [-14.3279, -9.5592, -3.273], [-17.9926, -8.9341, -1.0755], [-15.4741, -8.9728, -5.3615], [-16.7253, -11.1066, -3.2671], [-13.0782, -11.7558, -1.095], [-15.5759, -11.7424, -5.4544], [-14.3337, -9.5883, -9.8193], [-17.986, -8.9333, -7.648], [-15.4638, -8.9154, -12.0346], [-16.7128, -11.1005, -9.8347], [-13.0752, -11.7458, -7.6578], [-15.5829, -11.7554, -12.019], [-14.3347, -1.3124, -3.279], [-3.6433, -0.6599, -1.0926], [-1.1462, -0.6491, -5.4549], [-2.386, -2.8458, -3.2873], [-13.0756, -3.4851, -1.0914], [-15.5669, -3.4237, -5.453], [-14.3335, -1.3012, -9.8468], [-3.6321, -0.6604, -7.652], [-1.1411, -0.6592, -12.0293], [-2.3605, -2.8579, -9.8057], [-13.0858, -3.3133, -7.7207], [-15.5924, -3.4931, -12.0433], [-9.6019, -9.5581, -3.3081], [-13.2081, -8.9115, -1.1063], [-10.8279, -8.855, -5.5125], [-11.9546, -11.0894, -3.2841], [-8.3091, -11.7582, -1.0951], [-10.8136, -11.7346, -5.4631], [-9.5551, -9.5802, -9.8382], [-13.1157, -8.993, -7.7012], [-10.6858, -8.9286, -12.0399], [-11.933, -11.1048, -9.8432], [-8.3074, -11.7576, -7.6493], [-10.8033, -11.7548, -12.0282], [-19.1275, -9.5912, -3.276], [-8.439, -8.9275, -1.1007], [-5.9247, -8.9317, -5.4629], [-7.1795, -11.0934, -3.2756], [-17.8605, -11.7561, -1.0887], [-20.3687, -11.7451, -5.4597], [-19.1089, -9.583, -9.8338], [-8.4539, -8.9111, -7.6505], [-5.914, -8.9264, -12.019], [-7.1674, -11.0946, -9.8402], [-17.8446, -11.7472, -7.6538], [-20.3631, -11.7564, -12.0195], [-13.1514, -6.2016, -1.1091], [-11.9859, -8.234, -3.2956], [-15.5345, -6.2072, -12.0186], [-13.6609, -7.1542, -5.9648], [-11.9279, -8.2778, -9.896], [-10.7009, -6.1589, -5.4363], [-8.3677, -6.203, -1.094], [-7.1829, -8.2786, -3.2784], [-10.7431, -6.2026, -12.0276], [-8.3683, -6.2007, -7.6537], [-7.1626, -8.2752, -9.8329], [-13.1354, -2.076, -5.4602], [-10.743, -2.0613, -1.0874], [-9.5359, -4.1242, -3.271], [-13.1285, -2.068, -12.0271], [-10.7326, -2.0632, -7.6562], [-9.5572, -4.148, -9.8292], [-5.9743, -6.2104, -5.4569], [-3.5868, -6.2059, -1.0843], [-16.7672, -8.2978, -3.2167], [-5.9734, -6.2047, -12.0186], [-3.6161, -6.2364, -7.6461], [-16.7016, -8.2767, -9.8376], [-8.3484, -2.0564, -5.4563], [-5.9631, -2.0735, -1.0902], [-4.7627, -4.1604, -3.277], [-8.363, -2.073, -12.0196], [-5.9548, -2.0787, -7.6478], [-4.7898, -4.1273, -9.839], [-17.9095, -10.3346, -5.4602], [-15.5316, -10.3456, -1.0886], [-7.1629, -0.0027, -3.2734], [-17.9124, -10.3439, -12.0148], [-15.5389, -10.3396, -7.6485], [-7.1644, 0.0019, -9.8362], [-3.5792, -2.0737, -5.4627], [-1.1927, -2.0735, -1.1017], [-14.3073, -4.1179, -3.2528], [-3.5804, -2.0724, -12.015], [-1.1869, -2.0299, -7.6439], [-14.3208, -4.1225, -9.888], [-13.1505, -10.3384, -5.4686], [-10.7592, -10.3386, -1.0995], [-2.398, 0.0064, -3.279], [-13.1395, -10.3399, -12.0234], [-10.7299, -10.355, -7.6559], [-2.3851, -0.0132, -9.8409], [-8.3687, -10.3354, -5.4658], [-5.9883, -10.3398, -1.0862], [-11.9477, -0.0036, -3.2832], [-8.3605, -10.3431, -12.0266], [-5.991, -10.3362, -7.6507], [-11.9397, 0.0009, -9.8375]]}}}, "along c": {"the hops in one period of r²SCAN's route, each in some orientation and sense": [6, 2, 3, 5, 6, 2, 3, 5, 6, 2, 3, 5], "limiting hop": {"r²SCAN": 6, "PBEsol": 6, "RPBE": 4}, "energies and rates": "the same as in the basal plane", "log10 of the defect's own diffusion coefficient at 300 °C, in cm²/s": {"r²SCAN": -47.7, "PBEsol": -45.1, "RPBE": -43.3}}}, "for reference, copper's vacancy, calculated alike": {"migration barrier, eV": {"r²SCAN": 0.81, "PBEsol": 0.82, "RPBE": 0.69}, "activation energy, with its formation, eV": {"r²SCAN": 1.96, "PBEsol": 2.07, "RPBE": 1.68}}, "run_times": ["r²SCAN relaxation of the crystal, and its stresses in each functional, in our DFT code (9 atoms): 90 s on 16 vCPUs (AMD EPYC).", "r²SCAN relaxation in our DFT code, 6 runs (161 to 162 atoms): 30 to 329 s each on 16 vCPUs (AMD EPYC).", "r²SCAN single point, with a search for lower electronic states, in our DFT code, 12 runs (161 to 162 atoms): 30 to 45 s each on one H200.", "PBEsol single point, with a search for lower electronic states, in our DFT code, 12 runs (161 to 162 atoms): 20 to 26 s each on one H200.", "RPBE single point, with a search for lower electronic states, in our DFT code, 12 runs (161 to 162 atoms): 20 to 30 s each on one H200.", "r²SCAN vibrations in our DFT code, 4 runs (161 to 162 atoms): 19 to 1,803 s each on one H200.", "search for forms and paths on a learned potential (161 atoms): 5,279 s on 16 vCPUs (AMD EPYC).", "r²SCAN single points on proposed structures in our DFT code, 7 runs (161 atoms): 339 to 592 s each on 16 vCPUs (AMD EPYC, Intel Xeon).", "r²SCAN relaxation in our DFT code, 3 runs (161 atoms): 11 to 12 s each on one H200.", "r²SCAN climbing-image elastic band in our DFT code, 9 runs (161 atoms): 28 to 59 s each on one H200."]}